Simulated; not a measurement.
{"material": "Fm-3m HfN(100) on Pca2₁ ZrO₂(100)", "family": "metals on semiconductors and insulators", "design": {"substrate": "ZrO2 Pca2_1", "film": "HfN", "fit": 1}, "method": "One abrupt interface between two stoichiometric slabs in vacuum, at 0 K, with the film strained to the substrate. Each crystal was relaxed beforehand in r²SCAN+rVV10 in VASP. The learned potential PET-MAD ranked its faces and endings, and with D3 chose the arrangement, and but for a ferromagnet set the film's thinning and inner displacements and each slab's far face, which DFT holds as they are. r²SCAN+rVV10 in our DFT code (PAW, 480 eV, dipole correction) relaxed up to 6 Å on each side of the interface, and the same atoms of each slab alone, for up to three pairs of endings. The values are those of the pair with the highest work of separation less what its two cuts cost in the potential. Band edges are those of the unstrained bulk crystals in HSE06, plus any spin–orbit shift from r²SCAN in VASP, lined up by the atoms' potentials in each slab's middle, and followed to the interface along any field there.", "check_against_measurements": {"summary": "The barriers were compared with published measurements on 249 pairs, whatever face was measured and with a pair's two barriers related by its measured gap, and were 0.45 eV off for electrons and 0.53 for holes (root mean square), with the largest misses on wide gaps. Their differences between two substrates under one metal beat predicting none, though for electrons only narrowly without the gaps of over 5 eV, but those between two metals on one substrate didn't: they were 0.44 eV off against 0.38, though 70% of those measured at 0.2 eV or more had the right sign. The works were compared with those of 62 pairs, mostly from liquid drops on ceramics or glass and then raised by 28% (the median by which the solid metals' calculated surface energies exceed their liquids' measured surface tensions), and were 0.76 J/m² too high on average, most of all on nitrides, SiC and diamond, and their differences were worse than predicting none (1.04 against 0.54 J/m²). The dipole is unchecked. Where two metals' barriers were calculated to differ by 0.65 eV or more, the measured difference was typically a third of that, so a ranking of metals is the calculation's, and may not hold in real contacts. The 25 electron barriers that were calculated at 0.6 eV or less, with 1.5 eV or more for holes, were 0.5 eV too low on average. About a fifth of the library was added after this comparison: most of its magnets, ordered alloys and semimetals, every crystal of over 24 atoms, and those with Pr, Nd or a noble gas. Eleven electron barriers with those metals, seven of them Cr's, were then 0.77 eV off, or 0.43 without Cr on BN, which was 2.2 eV too low. Three more were stopped unfinished.", "properties": {"electron barrier": {"bar": "missed, with an error in a change of substrate of 0.63 eV, against a bar of 0.40 and 1.31 for predicting no change", "least_change_taken_as_resolved": "0.65 eV"}, "hole barrier": {"bar": "missed, with an error in a change of substrate of 0.80 eV, against a bar of 0.40 and 1.71 for predicting no change", "least_change_taken_as_resolved": "0.8 eV"}}, "failed": {"a barrier's change between two metals on one substrate": "an error of 0.44 eV, against a bar of 0.40 and 0.38 for predicting no change", "work of separation": "an error in a change of 1.04 J/m², against a bar of 0.45 and 0.54 for predicting no change"}}, "known_limit": "An outer plane is only partly filled on ZrO₂(100) (which keeps O of a plane of O₂). Such a face's bare levels may be far from a real surface's, and so may the line-up where the crystals hardly bond. Against measurements of liquid metals on crystals with a gap, this method's works of separation did worse than predicting no change. They are those of ideal, clean faces, and can be many times the measured ones, above all on diamond, SiC and nitrides.", "warnings": ["Nothing tests whether the two crystals would react, or whether this interface could be grown. Other faces, endings or oxygen contents can give very different values."], "caution": "Some of these results are doubtful; see the notes after them.", "substrate": {"formula": "ZrO2", "space_group": "Pca2_1", "lattice_lengths_A": [5.272, 5.064, 5.085], "face": "(100)", "cells_in_the_ending": 1, "outer_planes_before_relaxing": "O, O at 0.5 Å, Zr at 1.1 Å, Zr at 1.4 Å", "hse06_gap_eV": 5.5, "spin_orbit_coupling_included": true, "bare_ionisation_energy_eV": 8.52, "bare_electron_affinity_eV": 3.02}, "film": {"formula": "HfN", "space_group": "Fm-3m", "lattice_lengths_A": [4.514, 4.514, 4.514], "face": "(100)", "cells_in_the_ending": 1, "outer_planes_before_relaxing": "HfN, HfN at 2.3 Å", "bare_work_function_eV": 2.19}, "fit": "5 cells of HfN(100) on 2 of ZrO₂(100), with [01-3] along [011], in 51.5 Å² and 144 atoms; the film is strained by +0.8% and +0.3% in the plane and +0.1% along its normal", "values": {"electron_barrier_eV": 0.92, "hole_barrier_eV": 4.58, "work_of_separation_J_per_m2": 2.23, "shortest_distance_across_A": 2.05, "interface_dipole_eV": -1.75}, "standard_errors": {}, "definitions": {"electron_barrier_eV": "The substrate's conduction edge less the Fermi level.", "hole_barrier_eV": "The Fermi level less the substrate's valence edge.", "work_of_separation_J_per_m2": "The energy to part the interface into two relaxed slabs, with the film still strained.", "shortest_distance_across_A": "The shortest distance between an atom of the substrate and one of the film.", "interface_dipole_eV": "How far joining raises the film's levels against the substrate's, from where a common vacuum level puts them."}, "search": ["the learned potential PET-MAD, with D3's dispersion, relaxed 32 placings, and has a work of separation of 2.38 J/m² for this one", "ZrO₂ ends, before relaxing and in one cell of its face, in O, O at 0.5 Å, Zr at 1.1 Å, Zr at 1.4 Å", "HfN ends, before relaxing and in one cell of its face, in HfN, HfN at 2.3 Å"], "other_endings": [], "bonding": "shortest distance across 2.05 Å (Hf–O, the film's atom first); contacts within 1.17 times their covalent radii and 0.7 Å of both atoms' shortest: Hf–O 9.7 per nm² at 2.05–2.18 Å, N–Zr 5.8 per nm² at 2.32–2.73 Å", "structure": {"cell_A": [[5.064, 5.085, 0.0], [-5.064, 5.085, 0.0], [0.0, 0.0, 44.8]], "symbols": "O O Zr Zr O O O O Zr Zr O O O O Zr Zr O O O O Zr Zr O O O O Zr Zr O O O O Zr Zr O O O O Zr Zr O O O O Zr Zr O O O O Zr Zr O O O O Zr Zr O O O O Zr Zr O O O O Zr Zr O O O O Zr Zr O O O O Zr Zr O O Hf N Hf N Hf N Hf N Hf N Hf N Hf N Hf N Hf N Hf N Hf N Hf N Hf N Hf N Hf N Hf N Hf N Hf N Hf N Hf N Hf N Hf N Hf N Hf N Hf N Hf N Hf N Hf N Hf N Hf N", "substrate_atoms": 84, "positions_from_the_learned_potential_A": [[0.03, 8.92, 6.84], [-2.56, 6.23, 7.03], [1.22, 2.55, 7.79], [-1.23, 5.04, 7.95], [2.74, 3.48, 8.65], [0.1, 1.27, 8.9], [0.11, 3.8, 9.44], [-2.3, 5.95, 9.77], [-1.21, 7.63, 10.39], [-3.87, 5.06, 10.68], [2.21, 3.31, 11.27], [-0.18, 6.35, 11.69], [-0.18, 8.89, 12.01], [-2.89, 5.79, 12.48], [1.18, 2.55, 13.02], [-1.18, 5.09, 13.34], [2.89, 3.25, 13.88], [0.19, 1.27, 14.41], [0.19, 3.81, 14.59], [-2.17, 5.79, 15.12], [-1.18, 7.64, 15.66], [-3.88, 5.09, 15.98], [2.17, 3.25, 16.52], [-0.19, 6.36, 17.04], [-0.19, 8.9, 17.23], [-2.89, 5.79, 17.76], [1.18, 2.55, 18.29], [-1.18, 5.09, 18.62], [2.89, 3.25, 19.15], [0.16, 1.26, 19.73], [0.18, 3.8, 19.84], [-2.19, 5.81, 20.44], [-1.14, 7.64, 20.91], [-3.88, 5.06, 21.31], [2.2, 3.39, 21.77], [0.14, 6.5, 22.2], [-0.38, 8.93, 22.53], [-2.75, 5.9, 23.03], [1.44, 2.56, 23.43], [-1.84, 4.07, 23.88], [3.12, 3.45, 24.47], [-0.27, 2.4, 24.58], [0.03, 3.84, 6.84], [2.51, 6.23, 7.03], [1.22, 7.64, 7.79], [3.83, 5.04, 7.95], [-2.32, 3.48, 8.65], [0.1, 6.35, 8.9], [0.11, 8.89, 9.44], [2.77, 5.95, 9.77], [-1.21, 2.54, 10.39], [1.19, 5.06, 10.68], [-2.86, 3.31, 11.27], [-0.18, 1.26, 11.69], [-0.18, 3.8, 12.01], [2.17, 5.79, 12.48], [1.18, 7.64, 13.02], [3.88, 5.09, 13.34], [-2.17, 3.25, 13.88], [0.19, 6.36, 14.41], [0.19, 8.9, 14.59], [2.89, 5.79, 15.12], [-1.18, 2.55, 15.66], [1.18, 5.09, 15.98], [-2.89, 3.25, 16.52], [-0.19, 1.27, 17.04], [-0.19, 3.81, 17.23], [2.17, 5.79, 17.76], [1.18, 7.64, 18.29], [3.88, 5.09, 18.62], [-2.17, 3.25, 19.15], [0.16, 6.35, 19.65], [0.24, 8.88, 19.91], [2.84, 5.86, 20.55], [-1.18, 2.57, 20.91], [1.08, 5.07, 21.13], [-2.72, 3.4, 22.08], [-0.12, 1.28, 22.35], [-0.19, 3.84, 22.47], [2.21, 6.56, 24.34], [0.23, 7.4, 24.01], [4.08, 5.37, 24.09], [-4.01, 4.23, 24.55], [-0.72, 5.59, 24.59], [-2.96, 6.51, 37.76], [3.11, 3.46, 37.96], [3.12, 3.46, 35.61], [-2.96, 6.51, 35.63], [-2.96, 6.51, 33.36], [3.12, 3.46, 33.36], [3.12, 3.46, 31.1], [-2.96, 6.51, 31.13], [-2.97, 6.51, 28.87], [3.12, 3.46, 28.85], [3.06, 3.41, 26.62], [-2.98, 6.51, 26.55], [4.13, 5.5, 37.76], [0.08, 2.44, 37.96], [0.08, 2.44, 35.61], [4.13, 5.5, 35.63], [4.13, 5.5, 33.36], [0.08, 2.45, 33.36], [0.08, 2.44, 31.1], [4.13, 5.49, 31.09], [4.12, 5.49, 28.81], [0.08, 2.45, 28.87], [0.07, 2.47, 26.65], [4.12, 5.45, 26.39], [-1.95, 3.46, 37.76], [-0.94, 5.5, 37.96], [-0.93, 5.5, 35.61], [-1.95, 3.46, 35.63], [-1.95, 3.46, 33.36], [-0.93, 5.5, 33.36], [-0.93, 5.5, 31.11], [-1.95, 3.46, 31.11], [-1.95, 3.46, 28.84], [-0.93, 5.5, 28.88], [-0.91, 5.5, 26.66], [-1.95, 3.51, 26.48], [0.08, 7.53, 37.76], [-3.98, 4.48, 37.96], [-3.97, 4.48, 35.61], [0.08, 7.53, 35.63], [0.08, 7.53, 33.36], [-3.97, 4.48, 33.36], [-3.97, 4.48, 31.09], [0.08, 7.53, 31.11], [0.09, 7.53, 28.84], [-3.97, 4.48, 28.86], [-3.94, 4.5, 26.63], [0.1, 7.51, 26.48], [1.09, 4.48, 37.76], [2.1, 6.51, 37.96], [2.1, 6.51, 35.61], [1.09, 4.48, 35.63], [1.09, 4.48, 33.36], [2.1, 6.51, 33.36], [2.11, 6.51, 31.08], [1.09, 4.48, 31.14], [1.1, 4.48, 28.88], [2.1, 6.51, 28.82], [2.12, 6.48, 26.58], [1.1, 4.46, 26.62]], "relaxed_positions_A": [[0.03, 8.92, 6.84], [-2.56, 6.23, 7.03], [1.22, 2.55, 7.79], [-1.23, 5.04, 7.95], [2.74, 3.48, 8.65], [0.1, 1.27, 8.9], [0.11, 3.8, 9.44], [-2.3, 5.95, 9.77], [-1.21, 7.63, 10.39], [-3.87, 5.06, 10.68], [2.21, 3.31, 11.27], [-0.18, 6.35, 11.69], [-0.18, 8.89, 12.01], [-2.89, 5.79, 12.48], [1.18, 2.55, 13.02], [-1.18, 5.09, 13.34], [2.89, 3.25, 13.88], [0.19, 1.27, 14.41], [0.19, 3.81, 14.59], [-2.17, 5.79, 15.12], [-1.18, 7.64, 15.66], [-3.88, 5.09, 15.98], [2.17, 3.25, 16.52], [-0.19, 6.36, 17.04], [-0.19, 8.9, 17.23], [-2.89, 5.79, 17.76], [1.18, 2.55, 18.29], [-1.18, 5.09, 18.62], [2.89, 3.25, 19.15], [0.18, 1.26, 19.67], [0.19, 3.8, 19.82], [-2.16, 5.79, 20.4], [-1.1, 7.63, 20.94], [-3.85, 5.03, 21.34], [2.22, 3.36, 21.74], [0.19, 6.49, 22.19], [-0.35, 8.91, 22.5], [-2.72, 5.88, 23.0], [1.45, 2.54, 23.41], [-1.83, 3.99, 23.87], [3.12, 3.4, 24.47], [-0.27, 2.44, 24.57], [0.03, 3.84, 6.84], [2.51, 6.23, 7.03], [1.22, 7.64, 7.79], [3.83, 5.04, 7.95], [-2.32, 3.48, 8.65], [0.1, 6.35, 8.9], [0.11, 8.89, 9.44], [2.77, 5.95, 9.77], [-1.21, 2.54, 10.39], [1.19, 5.06, 10.68], [-2.86, 3.31, 11.27], [-0.18, 1.26, 11.69], [-0.18, 3.8, 12.01], [2.17, 5.79, 12.48], [1.18, 7.64, 13.02], [3.88, 5.09, 13.34], [-2.17, 3.25, 13.88], [0.19, 6.36, 14.41], [0.19, 8.9, 14.59], [2.89, 5.79, 15.12], [-1.18, 2.55, 15.66], [1.18, 5.09, 15.98], [-2.89, 3.25, 16.52], [-0.19, 1.27, 17.04], [-0.19, 3.81, 17.23], [2.17, 5.79, 17.76], [1.18, 7.64, 18.29], [3.88, 5.09, 18.62], [-2.17, 3.25, 19.15], [0.18, 6.34, 19.62], [0.24, 8.88, 19.88], [2.88, 5.84, 20.49], [-1.13, 2.54, 20.94], [1.12, 5.05, 21.14], [-2.69, 3.38, 22.03], [-0.08, 1.28, 22.31], [-0.16, 3.84, 22.45], [2.17, 6.68, 24.36], [0.2, 7.4, 24.03], [4.11, 5.38, 24.16], [-3.97, 4.21, 24.53], [-0.72, 5.54, 24.59], [-2.98, 6.52, 37.77], [3.09, 3.46, 37.96], [3.1, 3.46, 35.61], [-2.98, 6.51, 35.63], [-2.98, 6.52, 33.36], [3.1, 3.46, 33.36], [3.11, 3.46, 31.08], [-2.98, 6.52, 31.16], [-2.98, 6.52, 28.89], [3.1, 3.46, 28.82], [3.05, 3.43, 26.59], [-2.98, 6.51, 26.6], [4.11, 5.5, 37.77], [0.06, 2.45, 37.96], [0.06, 2.45, 35.61], [4.11, 5.5, 35.63], [4.11, 5.5, 33.36], [0.06, 2.45, 33.36], [0.06, 2.45, 31.08], [4.11, 5.5, 31.12], [4.11, 5.49, 28.81], [0.05, 2.45, 28.83], [0.08, 2.48, 26.63], [4.11, 5.47, 26.47], [-1.97, 3.46, 37.77], [-0.96, 5.5, 37.96], [-0.95, 5.5, 35.61], [-1.97, 3.46, 35.63], [-1.97, 3.46, 33.36], [-0.95, 5.5, 33.36], [-0.96, 5.5, 31.08], [-1.97, 3.45, 31.14], [-1.96, 3.49, 28.88], [-0.93, 5.5, 28.83], [-0.93, 5.51, 26.63], [-1.96, 3.5, 26.56], [0.06, 7.53, 37.77], [-4.0, 4.48, 37.96], [-3.99, 4.48, 35.61], [0.06, 7.53, 35.63], [0.06, 7.53, 33.36], [-3.99, 4.48, 33.36], [-3.98, 4.48, 31.08], [0.07, 7.53, 31.13], [0.07, 7.52, 28.86], [-3.99, 4.47, 28.81], [-3.98, 4.53, 26.57], [0.08, 7.52, 26.53], [1.07, 4.48, 37.77], [2.08, 6.51, 37.96], [2.08, 6.52, 35.61], [1.07, 4.48, 35.63], [1.07, 4.48, 33.36], [2.09, 6.52, 33.36], [2.08, 6.53, 31.08], [1.08, 4.49, 31.16], [1.08, 4.48, 28.9], [2.09, 6.53, 28.81], [2.12, 6.47, 26.53], [1.09, 4.48, 26.66]], "largest_force_eV_per_A": 0.077}, "notes_on_the_results": {"warnings": ["The interface has rearranged, moving an atom of O in ZrO₂ by 2.0 Å. The work includes that, and another search could end elsewhere."]}, "run_times": ["structure search with the learned potential PET-MAD and D3 (144 atoms): 357 s on 16 vCPUs (AMD EPYC).", "r²SCAN+rVV10 potentials and edges of a bulk crystal in our DFT code (12 atoms): 8 s on 16 vCPUs (Intel Xeon).", "HSE06 band edges of a bulk crystal in our DFT code (12 atoms): 8 s on 16 vCPUs (AMD EPYC).", "r²SCAN+rVV10 relaxation of a slab in our DFT code, 3 runs (60 to 144 atoms): 32 to 382 s each on 16 vCPUs (AMD EPYC).", "r²SCAN+rVV10 single point of a slab in our DFT code (144 atoms): 332 s on 60 vCPUs (AMD EPYC).", "r²SCAN+rVV10 single point of a slab in our DFT code, 2 runs (60 to 84 atoms): 103 to 115 s each on 16 vCPUs (AMD EPYC)."]}